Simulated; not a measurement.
{"formula": "BaTiPoO6", "space_group": "P-31c", "property": "effective masses", "method": {"name": "r²SCAN without spin–orbit coupling or phonons, as the bare bands' conductivity masses, averaged over each edge's carriers at 300 K", "program": "The DFT code and BoltzTraP2 26.3.1"}, "notes": ["A carrier's mass is the harmonic mean over directions.", "The distance to the next band is the least at one k-point, among the states within 0.1 eV of the edge.", "Spin–orbit coupling on its heavy atoms can change the masses markedly.", "The remaining notes are on the crystal's structure and ground state.", "Nearly all the compounds of Po from which the hull is built are copies of like elements' compounds, so a missing competing phase is likelier than usual."], "caution": "Some of these results are doubtful; see the notes after them.", "values": {"electron_mass_mₑ": 0.77, "electron_masses_by_direction_mₑ": {"in the ab plane": 0.53, "along c": 8.6}, "electron_density_of_states_mass_mₑ": 1.1, "effective_density_of_conduction_states_at_300_K_per_cm3": 3e+19, "conduction_bottom_at": "Γ", "distance_to_the_next_conduction_band_eV": 0.0, "hole_mass_mₑ": 5.7, "hole_masses_by_direction_mₑ": {"in the ab plane": 6.2, "along c": 5.0}, "hole_density_of_states_mass_mₑ": 10, "effective_density_of_valence_states_at_300_K_per_cm3": 7.9e+20, "valence_top_at": "M", "distance_to_the_next_valence_band_eV": 0.0}, "structure": {"cell": {"a": 5.38, "c": 11.47}, "sites": [["Ba", "2b", 0, 0, 0], ["Ti", "2c", "1/3", "2/3", 0.25], ["Po", "2d", "2/3", "1/3", 0.25], ["O", "12i", 0.0101, 0.3964, 0.151]], "relaxed_in": "r²SCAN", "starting_structure": "a guess, made by putting other elements into another crystal's structure, with its cell estimated from like compounds, by learned potentials and a fit to DFT's volumes"}, "ground_state": {"method": "r²SCAN", "program": "dft", "energy_above_hull_meV_per_atom": 57, "magnetic_order": "none"}, "notes_on_the_results": {"notes": ["The remaining notes are on the crystal's structure and ground state.", "Spin–orbit coupling narrows the gap in r²SCAN little, if at all. In our tests on such compounds of Pb, Bi or Po, that gap was typically 20 to 30% narrower than HSE06's, which may itself be too wide."], "on_the_method": {"known_error": "We have no test on bands as narrow as its holes', whose masses depend strongly on the functional, and whose real carriers often hop as small polarons, while in our tests the electrons' masses of 12 semiconductors were 8% off HSE06's."}}, "run_times": {"this_property": ["r²SCAN single point with band energies (18 atoms, 48 k-points, bands at 35 k-points): 27 s on 4 vCPUs (Intel Xeon).", "r²SCAN single point with band energies, 4 runs (18 atoms, 48 k-points): from 16 s (bands at 138 k-points) to 57 s (bands at 320 k-points) on 16 vCPUs (Intel Xeon), summing to 2.2 min.", "BoltzTraP2, band interpolation and Boltzmann transport (18 atoms, 10 bands, 341 irreducible k-points): 5 s on 4 vCPUs (AMD EPYC).", "Together these used 37 vCPU-minutes."]}}